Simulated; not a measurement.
{"formula": "K5AuO2At2", "space_group": "Pbam", "property": "Bader charges", "method": {"name": "r²SCAN+rVV10, with Bader's analysis of the density", "program": "our DFT code", "known_error": "In our tests on over 100 crystals, our DFT code's and VASP's mean charges of an element differed by 0.01 e in the median, and by about 0.3 e at most, in perchlorates, where our DFT code's match a calculation with all the electrons."}, "notes": ["A Bader charge is not an oxidation state: in a salt it's usually smaller, and in an alloy it also counts how the atoms share the space.", "Our own script averages the atoms' charges, and gives any maximum of the density on a bond between two like atoms of a non-metal or metalloid to those atoms.", "The values leave out spin–orbit coupling.", "The remaining notes are on the crystal's structure and ground state.", "Nearly all the compounds of At from which the hull is built are copies of like elements' compounds, so a missing competing phase is likelier than usual.", "Spin–orbit coupling, left out unless a result names it, is strong in At. In our r²SCAN tests it raised four astatides' formation energies by 0.2 eV per At atom, lowered KAtF₄'s by as much, and narrowed the astatides' gaps by up to 0.9 eV.", "In our tests on compounds of Rh, Ir, Pd, Pt or Au with oxygen or a halogen, the gap in r²SCAN+rVV10 was typically 30 to 50% narrower than HSE06's, which may itself be too wide."], "structure": {"cell": {"a": 7.198, "b": 14.065, "c": 5.523}, "sites": [["K", "2a", 0, 0, 0], ["K", "4g", 0.0949, 0.2598, 0], ["K", "4h", 0.166, 0.6001, 0.5], ["Au", "2c", 0, 0.5, 0], ["O", "4g", 0.182, 0.6101, 0], ["At", "4h", 0.1555, 0.8558, 0.5]], "relaxed_in": "r²SCAN+rVV10", "starting_structure": "a guess, made by putting other elements into another crystal's structure, with its cell estimated from like compounds, by learned potentials and a fit to DFT's volumes"}, "values": {"mean_charges_e": {"K": 0.8, "Au": 0.07, "O": -1.25, "At": -0.77}, "mean_basin_volumes_Å3": {"K": 20.7, "Au": 30.9, "O": 18.2, "At": 54.4}}, "ground_state": {"method": "r²SCAN+rVV10", "program": "our DFT code", "energy_above_hull_meV_per_atom": 0, "magnetic_order": "none"}, "run_times": {"this_property": ["Our DFT code, r²SCAN+rVV10 single point with Bader charges (20 atoms, 80 k-points): 3.8 min on 16 vCPUs (Intel Xeon)."]}}